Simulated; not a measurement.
{"formula": "Zn4O(PO4)2", "space_group": "P2_1", "property": "Bader charges", "method": {"name": "r²SCAN, with Bader's analysis of the density", "program": "our DFT code", "known_error": "In our tests on over 100 crystals, our DFT code's and VASP's mean charges of an element differed by 0.01 e in the median, and by about 0.3 e at most, in perchlorates, where our DFT code's match a calculation with all the electrons."}, "notes": ["Sites are numbered by element in the order of the structure's list, and are given only where an element's atoms differ by 0.05 e or more.", "A Bader charge is not an oxidation state: in a salt it's usually smaller, and in an alloy it also counts how the atoms share the space.", "Our own script averages the atoms' charges, and gives any maximum of the density on a bond between two like atoms of a non-metal or metalloid to those atoms.", "The remaining notes are on the crystal's structure and ground state.", "The gap in r²SCAN is typically 20 to 30% too narrow, by our tests."], "structure": {"cell": {"a": 9.646, "b": 8.049, "c": 9.694, "beta": 118.07}, "sites": [["Zn", "2a", 0.0661, 0, 0.2249], ["Zn", "2a", 0.0887, 0.5811, 0.2963], ["Zn", "2a", 0.2108, 0.3186, 0.1006], ["Zn", "2a", 0.2444, 0.6352, 0.7608], ["Zn", "2a", 0.2571, 0.0177, 0.7545], ["Zn", "2a", 0.3009, 0.2907, 0.4139], ["Zn", "2a", 0.4206, 0.628, 0.2607], ["Zn", "2a", 0.4312, 0.0191, 0.2583], ["P", "2a", 0.0376, 0.3383, 0.537], ["P", "2a", 0.1343, 0.8303, 0.9798], ["P", "2a", 0.3621, 0.8283, 0.5047], ["P", "2a", 0.4505, 0.321, 0.9474], ["O", "2a", 0.0125, 0.8388, 0.0427], ["O", "2a", 0.0512, 0.4818, 0.649], ["O", "2a", 0.0738, 0.1741, 0.6289], ["O", "2a", 0.1125, 0.9834, 0.8752], ["O", "2a", 0.1137, 0.6679, 0.8887], ["O", "2a", 0.1262, 0.8275, 0.6076], ["O", "2a", 0.1573, 0.3816, 0.4785], ["O", "2a", 0.1986, 0.8036, 0.3644], ["O", "2a", 0.2458, 0.1332, 0.2476], ["O", "2a", 0.2611, 0.487, 0.2625], ["O", "2a", 0.2961, 0.8303, 0.123], ["O", "2a", 0.3078, 0.3085, 0.9732], ["O", "2a", 0.3762, -0.0021, 0.5824], ["O", "2a", 0.3951, 0.8257, 0.8976], ["O", "2a", 0.4027, 0.6826, 0.6167], ["O", "2a", 0.4314, 0.4789, 0.8468], ["O", "2a", 0.446, 0.1671, 0.8469], ["O", "2a", 0.4799, 0.8259, 0.4312]], "relaxed_in": "r²SCAN", "starting_structure": "a guess, made by putting other elements into another crystal's structure, and relaxing or resizing it with learned potentials"}, "values": {"mean_charges_e": {"Zn": 1.41, "P": 3.88, "O": -1.49}, "charges_of_unlike_sites_e": {"Zn1": 1.41, "Zn2": 1.41, "Zn3": 1.35, "Zn4": 1.45, "Zn5": 1.46, "Zn6": 1.35, "Zn7": 1.39, "Zn8": 1.41, "O1": -1.5, "O2": -1.5, "O3": -1.51, "O4": -1.51, "O5": -1.52, "O6": -1.51, "O7": -1.51, "O8": -1.51, "O9": -1.28, "O10": -1.29, "O11": -1.52, "O12": -1.53, "O13": -1.53, "O14": -1.52, "O15": -1.53, "O16": -1.49, "O17": -1.49, "O18": -1.48}, "mean_basin_volumes_Å3": {"Zn": 9.9, "P": 2.7, "O": 13.4}}, "ground_state": {"method": "r²SCAN", "program": "our DFT code", "energy_above_hull_meV_per_atom": 8, "magnetic_order": "none"}, "run_times": {"this_property": ["Our DFT code, r²SCAN single point with Bader charges (60 atoms, 64 k-points): 96 s on 16 vCPUs (Intel Xeon)."]}}